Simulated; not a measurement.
{"film": "amorphous In–Ga–Zn oxide (In:Ga:Zn = 2:1:1)", "defect": "an oxygen vacancy", "series": "Oxygen vacancies in amorphous In–Ga–Zn oxide (In:Ga:Zn = 2:1:1), from site to site", "method": "Plane-wave PAW DFT in our DFT code, at the one k-point (¼, ¼, ¼) and at the film's own fixed lattice. r²SCAN found the structures, with the middle of a smooth cutoff at 330 eV in the searches and then at 540 eV. HSE06, DD-PBE0 and HISS are single points at those structures, at 510 eV. DD-PBE0 has 1/ε∞ = 0.267 of exact exchange, by the film's calculated ε∞, and HISS is a double range-separated hybrid. An even number of electrons was relaxed without spin, and then tested for a lower magnetic state in r²SCAN, but in the hybrids only at saddles with a narrow gap. \"HSE06, relaxed\" is no single point, but has each structure converged again in HSE06. At each charge DFT relaxed starting structures about the site, and for a full shell that stayed there a learned potential proposed more. The lowest form at the site was taken, which needn't be the lowest in the cell. Where hops were searched, it then settled, step by step, into any lower minimum that it reaches with its electrons kept, either over less than 0.2 eV or, if that minimum is no hop away, by a way no higher than its lowest hop. Values are for the settled form unless they say otherwise. A vacancy lies at that O site of the perfect film which is left over when all O are matched to those by the least movement, so it can move while trapped electrons stay on some of the same metals. An ionised one often settles at another site, and its main level then includes that move. Annealing, which wasn't done, would let an ionised one find lower sites and the glass close up further about it, and so raise its levels. A hop moves an O or H by over 1.5 Å to another site, or changes what an H is bonded to. It keeps any trapped electrons at every minimum and saddle on its way, and in r²SCAN has a barrier back of at least 0.15 eV. Its barrier is r²SCAN's highest saddle over the start, with no zero-point energy or correction for images. Where it has several, those within 0.1 eV of that one were tested too, and some lower ones, as where its prefactor is large. Its rate adds the waiting time over any of them that lengthens the wait by a quarter or more in some method. An untested one may still be the slowest. A rate is along that one way, and counts no time in any minimum but the start. A hop's end may fall further. A single hop may be undone, so these aren't the activation energies of diffusion. Climbing-image nudged elastic bands (NEBs) ran towards the likeliest neighbouring minima. A saddle was sought at each hump, and any that converged was relaxed down both sides, until saddles, or NEBs with no hump, joined the two ends, or a few rounds had run. The lowest hops found are given, with each sort of end in turn. Rates are from harmonic transition-state theory with quantum modes and no thermal expansion, times Skodje and Truhlar's tunnelling factor for a parabolic barrier. A prefactor is one saddle's rate divided by exp(−barrier/kT), so it includes the zero-point energy, which the barrier leaves out. Every method's rate has r²SCAN's prefactor, in which any other mode within 15 cm⁻¹ of zero counts as 15. The modes are the whole cell's, at the lower cutoff. Structures and charges are r²SCAN's. In, Ga and Zn count as bonded to O within 2.65, 2.35 and 2.5 Å, and to H within 2.45, 2.2 and 2.25. A bond to O is broken or made if it passes that by 0.15 Å on both sides. Coordinates are in Å from the O, the vacant site, the H or the middle of two H.", "film's_making": "The film is modelled by 8 cubic, periodic and stoichiometric cells of 171 atoms, with no surface and no hydrogen of their own. A learned potential cooled each from a melt, at 10 K/ps from 1,900 to 700 K, at no pressure. r²SCAN relaxed the cells to zero pressure, though a cube keeps a shear stress of about 1 GPa, and aged them: it put a vacancy (neutral, and +2) or a proton at each O, or a hydride beside each metal atom, relaxed, undid that and relaxed again, and kept any form that was over 0.04 eV lower with no O–O or metal–metal bond. A wider search can still find lower ones. A sputtered or ALD film isn't made so, and its structure may differ.", "known_errors": "At 34 sites r²SCAN's search was repeated with twice the effort and another seed. Of their 50 lowest barriers, 37 stayed within 0.05 eV. The rest moved by a median of 24%, and three several-fold, mostly as the defect began in another form. At the full cutoff and with opposite finite differences, 12 hops' r²SCAN prefactors moved by 0.08 of a decade (root mean square; 20%), but the harmonic approximation itself wasn't tested. Converged again in cells eight times as large, in r²SCAN at the lower cutoff, 61 barriers moved by 0.10 eV (root mean square; 12% of their mean), and most where the defect rearranges the film widely. Nine more had saddles whose filled level lay over r²SCAN's conduction edge or within 0.3 eV of it, and at least four of those ionised. Even with their electrons kept at the defect, the nine fell by 25% on average (17% in HSE06 at those structures), and two by over 75%. At the same structures, 31 r²SCAN barriers differed in VASP by 0.05 eV (root mean square; 6%). Against the RPA at the same structures, 36 barriers of defects with H were on average 12% lower in r²SCAN, and 7 to 8% in HSE06 and DD-PBE0, while HISS's scattered by 12%. For 24 of bare vacancies, the root mean square difference was 5% in HSE06 and DD-PBE0, 10% in r²SCAN and 14% in HISS. ", "lab_check": "We found no measured barrier or rate that is known to be this defect's, so these values are unchecked. Models of films' anneals and transistors' drift that were built on like calculations have missed their tests against measurements.", "cell": {"atoms": "In36 Ga18 Zn18 O99", "side_Å": 12.94, "film's_density_g/cm³": 6.1}, "site": "cell 8, site 147 (InGa2Zn), an O that was chosen at random, apart from its cell's others", "charges": [{"charge": "+2", "start": {"vacant_O_site_in_the_perfect_film,_which_isn't_the_chosen_one": {"its_metals_(and_how_many_O_each_has)": "Ga at 1.90 Å (5 O), In at 2.05 Å (6 O), In at 2.07 Å (6 O)", "Bader_charge_e": -1.31, "electron's_potential_energy_over_the_mean_at_O_eV": 0.35}}, "search": "20 relaxations at neighbouring places, 58 NEBs and 59 saddles, after pooling with another search in this cell", "hops": [{"hop": "the vacancy moves", "saddles_on_the_way": 1, "film's_change": {"furthest_move": "O by 1.99 Å", "move_over_0.5_Å": "3 O and 2 Ga", "bonds_broken": "4 In–O and 2 Ga–O", "bonds_made": "2 In–O and 1 Ga–O"}, "saddle": {"its_unstable_mode_moves_most": "O", "moving_O's_metals": "In at 2.01 Å (6 O), In at 2.01 Å (5 O), In at 2.09 Å (7 O)", "atoms_within_3.5_Å_of_the_moving_O_xyz": "O 0.00 0.00 0.00; In -0.88 -1.44 1.09; In -0.05 0.74 -1.87; In 1.38 1.18 1.04; O 0.41 2.50 -0.70; O 0.37 -0.11 2.63; O 2.75 -0.80 0.13; O -0.14 -2.87 -0.33; O -0.49 -1.17 -2.77; In 1.80 -2.42 -0.73; O -2.30 -0.05 2.17; O 2.05 0.86 -2.36; O 0.04 2.66 2.07", "imaginary_wavenumber_cm⁻¹": 91}, "end": {"metals_about_the_emptied_site": "In2Ga"}, "end_over_the_start_eV": {"r²SCAN": 0.43, "HSE06": 0.39, "DD-PBE0": 0.37, "HISS": 0.21, "HSE06, relaxed": 0.39}, "barrier_eV": {"r²SCAN": 0.78, "HSE06": 0.73, "DD-PBE0": 0.72, "HISS": 0.65, "HSE06, relaxed": 0.72}, "barrier's_range_across_methods": {"eV": 0.13, "percent_of_their_mean": 18}, "zero-point_change_eV": 0.01, "rates": {"100 °C": {"prefactor_THz": 11.0, "log10_of_the_rate_per_second": {"r²SCAN": 2.5, "HSE06": 3.2, "DD-PBE0": 3.3, "HISS": 4.2, "HSE06, relaxed": 3.3}, "range_in_decades": 1.7}, "250 °C": {"prefactor_THz": 12.0, "log10_of_the_rate_per_second": {"r²SCAN": 5.6, "HSE06": 6.1, "DD-PBE0": 6.2, "HISS": 6.8, "HSE06, relaxed": 6.1}, "range_in_decades": 1.2}, "400 °C": {"prefactor_THz": 13.0, "log10_of_the_rate_per_second": {"r²SCAN": 7.3, "HSE06": 7.7, "DD-PBE0": 7.7, "HISS": 8.2, "HSE06, relaxed": 7.7}, "range_in_decades": 0.9}}}, {"hop": "the vacancy moves", "saddles_on_the_way": 1, "film's_change": {"furthest_move": "O by 2.26 Å", "move_over_0.5_Å": "1 O and 1 Ga", "bonds_broken": "2 In–O", "bonds_made": "1 Ga–O"}, "saddle": {"its_unstable_mode_moves_most": "O", "moving_O's_metals": "In at 2.04 Å (6 O), In at 2.04 Å (5 O), In at 2.56 Å (6 O)", "atoms_within_3.5_Å_of_the_moving_O_xyz": "O 0.00 0.00 0.00; In 0.06 -1.80 0.95; In 0.75 0.24 -1.89; Ga -2.17 0.57 0.91; In 2.15 1.01 0.97; O 1.41 2.08 -0.73; O -1.45 -0.50 2.18; O 1.33 -0.47 2.32; O -1.86 2.21 0.01; O -3.08 -0.14 -0.55; O 0.97 -2.97 -0.55; O -0.90 1.02 -2.87; O 0.87 2.34 2.04; O -1.76 -2.82 -0.16; In -0.02 3.34 0.21; O 0.35 -1.60 -2.92", "imaginary_wavenumber_cm⁻¹": 138}, "end": {"metals_about_the_emptied_site": "In3Ga"}, "end_over_the_start_eV": {"r²SCAN": 0.87, "HSE06": 0.89, "DD-PBE0": 0.9, "HISS": 0.93, "HSE06, relaxed": 0.89}, "barrier_eV": {"r²SCAN": 1.08, "HSE06": 1.12, "DD-PBE0": 1.13, "HISS": 1.19, "HSE06, relaxed": 1.12}, "barrier's_range_across_methods": {"eV": 0.11, "percent_of_their_mean": 10}, "zero-point_change_eV": -0.02, "rates": {"100 °C": {"prefactor_THz": 6.5, "log10_of_the_rate_per_second": {"r²SCAN": -1.8, "HSE06": -2.3, "DD-PBE0": -2.4, "HISS": -3.3, "HSE06, relaxed": -2.3}, "range_in_decades": 1.5}, "250 °C": {"prefactor_THz": 6.3, "log10_of_the_rate_per_second": {"r²SCAN": 2.4, "HSE06": 2.0, "DD-PBE0": 2.0, "HISS": 1.3, "HSE06, relaxed": 2.0}, "range_in_decades": 1.1}, "400 °C": {"prefactor_THz": 6.2, "log10_of_the_rate_per_second": {"r²SCAN": 4.7, "HSE06": 4.4, "DD-PBE0": 4.4, "HISS": 3.9, "HSE06, relaxed": 4.4}, "range_in_decades": 0.9}}}, {"hop": "the vacancy moves", "saddles_on_the_way": 3, "at_the_highest": "a rearrangement on the way", "film's_change": {"furthest_move": "O by 3.08 Å", "move_over_0.5_Å": "7 O, 1 In, 1 Ga and 1 Zn", "bonds_broken": "7 In–O, 2 Ga–O and 2 Zn–O", "bonds_made": "5 In–O, 2 Ga–O and 2 Zn–O"}, "saddle": {"its_unstable_mode_moves_most": "O", "moving_O's_metals": "In at 2.01 Å (5 O), In at 2.11 Å (6 O), In at 2.28 Å (5 O)", "atoms_within_3.5_Å_of_the_moving_O_xyz": "O 0.00 0.00 0.00; In 1.03 1.72 0.05; In -0.44 -2.05 0.20; In -1.46 0.70 -1.61; O -2.43 -0.82 -0.49; O 1.06 -1.72 1.80; O 0.37 0.69 -2.61; O -0.84 2.55 -0.71; O -1.68 -1.24 2.01; In 0.14 -0.28 2.94; In 1.78 -0.83 -2.37; O 0.80 -2.55 -1.56; O 2.68 0.95 1.28; Ga -3.22 -0.38 1.24; In 3.01 -1.21 1.28", "imaginary_wavenumber_cm⁻¹": 124}, "end": {"metals_about_the_emptied_site": "In3Zn"}, "end_over_the_start_eV": {"r²SCAN": -0.6, "HSE06": -0.68, "DD-PBE0": -0.7, "HISS": -0.81, "HSE06, relaxed": -0.67}, "barrier_eV": {"r²SCAN": 1.19, "HSE06": 1.19, "DD-PBE0": 1.19, "HISS": 1.26, "HSE06, relaxed": 1.17}, "barrier's_range_across_methods": {"eV": 0.08, "percent_of_their_mean": 7}, "zero-point_change_eV": -0.04, "rates": {"100 °C": {"prefactor_THz": 63.0, "log10_of_the_rate_per_second": {"r²SCAN": -2.3, "HSE06": -2.2, "DD-PBE0": -2.3, "HISS": -3.2, "HSE06, relaxed": -2.0}, "range_in_decades": 1.1}, "250 °C": {"prefactor_THz": 57.0, "log10_of_the_rate_per_second": {"r²SCAN": 2.3, "HSE06": 2.3, "DD-PBE0": 2.3, "HISS": 1.7, "HSE06, relaxed": 2.5}, "range_in_decades": 0.8}, "400 °C": {"prefactor_THz": 55.0, "log10_of_the_rate_per_second": {"r²SCAN": 4.8, "HSE06": 4.9, "DD-PBE0": 4.8, "HISS": 4.3, "HSE06, relaxed": 5.0}, "range_in_decades": 0.6}}}, {"hop": "the vacancy moves", "saddles_on_the_way": 2, "film's_change": {"furthest_move": "O by 2.08 Å", "move_over_0.5_Å": "6 O and 1 In", "bonds_broken": "3 In–O, 1 Ga–O and 1 Zn–O", "bonds_made": "3 In–O and 1 Ga–O"}, "saddle": {"its_unstable_mode_moves_most": "O", "moving_O's_metals": "In at 2.03 Å (5 O), In at 2.16 Å (6 O), In at 2.59 Å (6 O), In at 2.64 Å (6 O)", "atoms_within_3.5_Å_of_the_moving_O_xyz": "O 0.00 0.00 0.00; In 0.50 -0.95 -1.72; In 1.92 0.11 0.97; O 0.64 1.61 1.92; In -0.55 2.50 0.39; In -0.36 -2.39 1.05; O 2.33 -1.45 -0.55; O 0.92 -1.23 2.39; O -2.44 1.51 0.19; O -1.24 0.06 -2.68; O -1.79 -1.18 2.13; Ga -2.88 -0.01 1.23; O 1.76 0.13 -2.95; In -0.39 0.19 3.42", "imaginary_wavenumber_cm⁻¹": 152}, "end": {"metals_about_the_emptied_site": "In3Zn"}, "end_over_the_start_eV": {"r²SCAN": 1.18, "HSE06": 1.16, "DD-PBE0": 1.17, "HISS": 1.2, "HSE06, relaxed": 1.15}, "barrier_eV": {"r²SCAN": 1.39, "HSE06": 1.44, "DD-PBE0": 1.45, "HISS": 1.55, "HSE06, relaxed": 1.43}, "barrier's_range_across_methods": {"eV": 0.16, "percent_of_their_mean": 11}, "zero-point_change_eV": -0.03, "rates": {"100 °C": {"prefactor_THz": 260.0, "log10_of_the_rate_per_second": {"r²SCAN": -4.4, "HSE06": -5.0, "DD-PBE0": -5.2, "HISS": -6.5, "HSE06, relaxed": -4.9}, "range_in_decades": 2.1}, "250 °C": {"prefactor_THz": 250.0, "log10_of_the_rate_per_second": {"r²SCAN": 1.0, "HSE06": 0.6, "DD-PBE0": 0.4, "HISS": -0.5, "HSE06, relaxed": 0.6}, "range_in_decades": 1.5}, "400 °C": {"prefactor_THz": 250.0, "log10_of_the_rate_per_second": {"r²SCAN": 4.0, "HSE06": 3.6, "DD-PBE0": 3.5, "HISS": 2.8, "HSE06, relaxed": 3.7}, "range_in_decades": 1.2}}}]}, {"charge": "0", "start": {"vacant_O_site_in_the_perfect_film": {"its_metals_(and_how_many_O_each_has)": "Ga at 1.86 Å (5 O), Ga at 1.88 Å (5 O), Zn at 2.10 Å (4 O), In at 2.14 Å (6 O)", "Bader_charge_e": -1.32, "electron's_potential_energy_over_the_mean_at_O_eV": -0.79}, "trapped_electrons": {"in_a_bond_whose_level_is_mixed_with_r²SCAN's_highest_valence_state,_or_lies_under_it": "Ga with 3 O (and gains 0.66 e), Ga with 4 O (and gains 0.52 e)", "closest_of_those_metals": "Ga–Ga at 2.56 Å, against 3.21 in the perfect film"}}, "search": "13 relaxations at neighbouring places, 14 NEBs and 17 saddles", "ionising": "It can give electrons to the conduction band. In r²SCAN the lowest such way found has its top 0.59 eV over the start. That is only an upper bound, and has no rate, since the band lies well over its true edge at this k-point. That way is lower than any hop that was found at this charge, so in r²SCAN it would probably ionise first.", "hops": [{"hop": "the vacancy moves", "saddles_on_the_way": 2, "film's_change": {"furthest_move": "O by 2.81 Å", "move_over_0.5_Å": "1 O and 1 Ga", "bonds_broken": "2 In–O", "bonds_made": "1 In–O, 2 Ga–O and 1 Zn–O"}, "saddle": {"its_unstable_mode_moves_most": "O", "moving_O's_metals": "Ga at 1.94 Å (4 O), Ga at 2.01 Å (4 O), In at 2.43 Å (6 O), In at 2.45 Å (6 O), In at 2.55 Å (5 O)", "atoms_within_3.5_Å_of_the_moving_O_xyz": "O 0.00 0.00 0.00; Ga -0.96 0.89 1.42; Ga -1.48 -1.28 -0.47; In 1.30 -1.41 1.50; In 2.10 0.37 -1.21; In -1.25 1.77 -1.36; O -0.44 -2.53 0.44; O -0.04 -0.05 2.69; O -0.62 2.59 0.58; O 0.57 1.30 -2.41; O -0.88 -1.80 -2.18; O 1.67 -1.32 -2.35; O 2.48 2.26 -0.21; O 2.22 -2.64 0.09", "imaginary_wavenumber_cm⁻¹": 239}, "end": {"trapped_electrons": {"of_the_highest_filled_level": "In with 5 O has 17% (and gains 0.51 e), In with 5 O has 17% (and gains 0.47 e)", "closest_of_those_metals": "In–In at 2.84 Å, against 3.37 in the perfect film"}, "metals_about_the_emptied_site": "In2Ga"}, "end_over_the_start_eV": {"r²SCAN": -1.24, "HSE06": -1.25, "DD-PBE0": -1.24, "HISS": -1.18, "HSE06, relaxed": -1.27}, "barrier_eV": {"r²SCAN": 0.64, "HSE06": 0.76, "DD-PBE0": 0.85, "HISS": 1.12, "HSE06, relaxed": 0.77}, "barrier's_range_across_methods": {"eV": 0.48, "percent_of_their_mean": 58}, "zero-point_change_eV": -0.02, "rates": {"100 °C": {"prefactor_THz": 19.0, "log10_of_the_rate_per_second": {"DD-PBE0": 1.8}}, "250 °C": {"prefactor_THz": 18.0, "log10_of_the_rate_per_second": {"DD-PBE0": 5.1}}, "400 °C": {"prefactor_THz": 18.0, "log10_of_the_rate_per_second": {"DD-PBE0": 6.9}}}, "notes": ["At the saddle, in r²SCAN, HSE06, HISS and relaxed HSE06, the highest filled level lies over the conduction edge or within 0.3 eV of it, so in a larger cell the band may take its electrons.", "At the end, in r²SCAN, the highest filled level lies over the conduction edge or within 0.3 eV of it, so in a larger cell the band may take its electrons."]}]}], "note_on_the_runs": "A run of rough relaxations has up to four, with the time of all and the steps of the longest.", "run_times": ["rough r²SCAN relaxations of a search, in our DFT code, 11 runs (170 atoms): 79 to 921 s each on 8 vCPUs (AMD EPYC, Intel Xeon).", "rough r²SCAN bands, with their saddles and descents, in our DFT code, 72 runs (170 atoms): 164 to 1,608 s each on 8 vCPUs (AMD EPYC, Intel Xeon).", "r²SCAN saddle search and single point, in our DFT code, 6 runs (170 atoms): 229 to 824 s each on 8 vCPUs (AMD EPYC, Intel Xeon).", "a rough r²SCAN saddle and its descents, in our DFT code (170 atoms): 449 s on 4 vCPUs (AMD EPYC 9755).", "single points in HSE06, DD-PBE0, HISS, with the search for lower states, in our DFT code, 4 runs (170 atoms): 38 to 120 s each on one H100.", "HSE06 saddle search and single point, in our DFT code, 2 runs (170 atoms): 31 to 47 s each on one H100.", "r²SCAN relaxation and single point, in our DFT code, 5 runs (170 atoms): 236 to 365 s each on 8 vCPUs (AMD EPYC, Intel Xeon).", "HSE06 relaxation and single point, in our DFT code, 2 runs (170 atoms): 22 to 32 s each on one H100.", "the whole cell's rough r²SCAN force constants, by finite differences, in our DFT code, 4 runs (170 atoms): 170 to 232 s each on one H200.", "the whole cell's rough r²SCAN force constants, by finite differences, in our DFT code, 3 runs (170 atoms): 178 to 202 s each on one H100.", "single points in HSE06, DD-PBE0, HISS, with the search for lower states, in our DFT code, 6 runs (170 atoms): 41 to 54 s each on one H200.", "HSE06 saddle search and single point, in our DFT code, 3 runs (170 atoms): 26 to 37 s each on one H200.", "HSE06 relaxation and single point, in our DFT code, 3 runs (170 atoms): 22 to 30 s each on one H200."]}